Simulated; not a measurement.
{"material": "I4₁/amd HfSiO₄(100) on F-43m AlSb(110)", "family": "junctions of semiconductors and insulators", "design": {"substrate": "AlSb", "film": "HfSiO4", "fit": 1}, "method": "One abrupt interface between two stoichiometric slabs in vacuum, at 0 K, with the film strained to the substrate. Indices are on the axes of each space group's standard setting. Each crystal was relaxed beforehand in r²SCAN+rVV10 in VASP. The learned potential PET-MAD ranked its faces and endings, and with D3 chose the arrangement, and but for magnetic metals and some other magnets set the film's thinning and inner displacements and each slab's far face, which DFT holds as they are. r²SCAN+rVV10 in our DFT code (PAW, 480 eV, dipole correction) relaxed up to 6 Å on each side of the interface, and the same atoms of each slab alone, for up to three pairs of endings. The values are those of the pair with the highest work of separation less the cost of its two cuts, which is the potential's less what the bare slabs gain in DFT. Band edges are those of the unstrained bulk crystals in HSE06, plus any spin–orbit shift from r²SCAN in VASP, lined up by the atoms' potentials in each slab's middle, and followed to the interface along any field there.", "check_against_measurements": {"summary": "The valence offsets were compared with published measurements on 103 pairs, whatever face was measured, and the conduction offsets on 40, many of them derived from measured gaps. They were 0.91 and 0.93 eV off (root mean square). Half of the valence offsets were within 0.38 eV, but 19 missed by over 1 eV, and the worst by 3.9 eV. Sorted afterwards, those with a face that is said to be made neutral by a partly filled plane, or with a warning of a field, did no better than predicting no change, and those with a gap of over 6 eV were about 1.2 eV off. The work and the dipole are unchecked. About a fifth of the library was added after this comparison: most of its magnets, ordered alloys and semimetals, every crystal of over 24 atoms, and those with Pr, Nd or a noble gas.", "properties": {"valence offset": {"bar": "missed, with a mean error in a change of 0.92 eV, against a bar of 0.35 and 1.76 for predicting no change", "least_change_taken_as_resolved": "0.95 eV"}, "conduction offset": {"bar": "missed, with a mean error in a change of 0.70 eV, against a bar of 0.35 and 1.42 for predicting no change", "least_change_taken_as_resolved": "0.95 eV"}}}, "known_limit": "Our DFT code often warns that a k-mesh, which is shifted off Γ, lacks the crystal's symmetry. For 107 bulk crystals with that warning, the HSE06 gaps were within 0.1 eV of VASP's. Its effect on the slabs is untested.", "warnings": ["Nothing tests how far the two crystals would react in time, or whether this interface could be grown. Other faces, endings or oxygen contents can give very different values."], "substrate": {"formula": "AlSb", "space_group": "F-43m", "lattice_lengths_A": [6.165, 6.165, 6.165], "face": "(110)", "cells_in_the_ending": 1, "outer_planes_before_relaxing": "AlSb, AlSb at 2.2 Å", "on_the_relaxed_bare_face": "each element's outermost atom lies at a depth of 0.0 Å for Sb and 0.8 Å for Al", "hse06_gap_eV": 1.55, "r2scan_rvv10_gap_without_spin_orbit_coupling_eV": 1.45, "spin_orbit_coupling_included": true, "bare_ionisation_energy_eV": 5.07, "bare_electron_affinity_eV": 3.52}, "film": {"formula": "HfSiO4", "space_group": "I4_1/amd", "lattice_lengths_A": [6.557, 6.557, 5.963], "face": "(100)", "cells_in_the_ending": 1, "outer_planes_before_relaxing": "O₂, Hf₂Si₂O₄ at 1.2 Å, O₂ at 2.4 Å", "on_the_relaxed_bare_face": "each element's outermost atom lies at a depth of 0.0 Å for O, 1.0 Å for Si and 1.2 Å for Hf", "note": "The lattice lengths are the unstrained crystal's, and the bare levels the strained film's.", "hse06_gap_eV": 7.29, "r2scan_rvv10_gap_without_spin_orbit_coupling_eV": 6.06, "spin_orbit_coupling_included": true, "bare_ionisation_energy_eV": 9.08, "bare_electron_affinity_eV": 1.79}, "fit": "2 cells of HfSiO₄(100) on 3 of AlSb(110), with [001] along [001], in 80.6 Å² and 210 atoms; the film is strained by +3.4% and −0.3% in the plane and −1.0% along its normal", "values": {"valence_offset_eV": -4.77, "conduction_offset_eV": 0.96, "work_of_separation_J_per_m2": 1.23, "shortest_distance_across_A": 1.83, "interface_dipole_eV": -0.77, "alignment": "straddling (type I), with the lower conduction edge in AlSb and the higher valence edge in AlSb"}, "standard_errors": {}, "definitions": {"valence_offset_eV": "The film's valence edge less the substrate's.", "conduction_offset_eV": "The film's conduction edge less the substrate's.", "work_of_separation_J_per_m2": "The energy to part the interface into two relaxed slabs, with the film still strained.", "shortest_distance_across_A": "The shortest distance between an atom of the substrate and one of the film.", "interface_dipole_eV": "How far joining raises the film's levels against the substrate's, from where a common vacuum level puts them."}, "search": ["the learned potential PET-MAD, with D3's dispersion, relaxed 32 placings, and has a work of separation of 1.22 J/m² for this one", "AlSb ends, before relaxing and in one cell of its face, in AlSb, AlSb at 2.2 Å", "HfSiO₄ ends, before relaxing and in one cell of its face, in O₂, Hf₂Si₂O₄ at 1.2 Å, O₂ at 2.4 Å"], "other_endings": [], "bonding": "shortest distance across 1.83 Å (O–Al, the film's atom first); contacts within 1.17 times their covalent radii and 0.7 Å of both atoms' shortest: O–Al 5.0 per nm² at 1.83–1.96 Å, Hf–Sb 5.0 per nm² at 2.94–3.38 Å", "structure": {"cell_A": [[0.0, 6.165, 0.0], [-13.078, 0.0, 0.0], [0.0, 0.0, 56.0]], "symbols": "Al Sb Al Sb Al Sb Al Sb Al Sb Al Sb Al Sb Al Sb Al Sb Al Sb Al Sb Al Sb Al Sb Al Sb Al Sb Al Sb Al Sb Al Sb Al Sb Al Sb Al Sb Al Sb Al Sb Al Sb Al Sb Al Sb Al Sb Al Sb Al Sb Al Sb Al Sb Al Sb Al Sb O O Hf Hf Si Si O O O O O O O O Hf Hf Si Si O O O O O O O O Hf Hf Si Si O O O O O O O O Hf Hf Si Si O O O O O O O O Hf Hf Si Si O O O O O O O O Hf Hf Si Si O O O O O O O O Hf Hf Si Si O O O O O O O O Hf Hf Si Si O O O O O O O O Hf Hf Si Si O O O O O O O O Hf Hf Si Si O O O O O O O O Hf Hf Si Si O O O O O O O O Hf Hf Si Si O O O O O O", "substrate_atoms": 66, "positions_from_the_learned_potential_A": [[-8.73, 0.49, 7.72], [-6.54, 1.73, 6.91], [-6.54, 3.06, 9.24], [-8.72, 4.61, 9.38], [-8.72, 0.02, 11.54], [-6.54, 1.57, 11.5], [-6.54, 3.08, 13.7], [-8.72, 4.62, 13.7], [-8.72, 0.0, 15.88], [-6.54, 1.54, 15.88], [-6.54, 3.08, 18.06], [-8.72, 4.62, 18.06], [-8.72, 0.0, 20.24], [-6.54, 1.54, 20.24], [-6.54, 3.08, 22.42], [-8.72, 4.62, 22.42], [-8.72, 6.14, 24.67], [-6.56, 1.54, 24.57], [-6.54, 3.04, 26.79], [-8.72, 4.56, 26.85], [-8.87, 5.74, 29.26], [-6.62, 1.37, 28.75], [-4.37, 0.49, 7.72], [-2.18, 1.73, 6.91], [-2.18, 3.06, 9.24], [-4.36, 4.61, 9.38], [-4.36, 0.02, 11.54], [-2.18, 1.57, 11.5], [-2.18, 3.08, 13.7], [-4.36, 4.62, 13.7], [-4.36, 0.0, 15.88], [-2.18, 1.54, 15.88], [-2.18, 3.08, 18.06], [-4.36, 4.62, 18.06], [-4.36, 0.0, 20.24], [-2.18, 1.54, 20.24], [-2.18, 3.08, 22.42], [-4.36, 4.62, 22.42], [-4.39, 0.02, 24.58], [-2.17, 1.52, 24.56], [-2.17, 3.09, 26.71], [-4.36, 4.56, 26.67], [-4.33, 6.08, 28.82], [-2.35, 1.75, 28.95], [-0.01, 0.49, 7.72], [-10.9, 1.73, 6.91], [-10.9, 3.06, 9.24], [-13.08, 4.61, 9.38], [-0.0, 0.02, 11.54], [-10.9, 1.57, 11.5], [-10.9, 3.08, 13.7], [-13.08, 4.62, 13.7], [0.0, 0.0, 15.88], [-10.9, 1.54, 15.88], [-10.9, 3.08, 18.06], [0.0, 4.62, 18.06], [-13.08, 0.0, 20.24], [-10.9, 1.54, 20.24], [-10.9, 3.08, 22.42], [-13.08, 4.62, 22.42], [-13.07, 6.15, 24.61], [-10.9, 1.53, 24.57], [-10.9, 3.04, 26.77], [-13.08, 4.62, 26.78], [-0.1, 0.15, 28.85], [-10.83, 1.59, 28.93], [-0.56, 1.6, 49.09], [-3.83, 2.55, 49.08], [-3.83, 4.27, 47.88], [-0.56, 6.05, 47.88], [-0.56, 2.83, 48.05], [-3.83, 1.33, 48.05], [-1.75, 4.0, 48.06], [-2.65, 0.17, 48.05], [-12.45, 3.99, 48.05], [-11.56, 0.17, 48.05], [-3.83, 2.35, 46.71], [-0.56, 1.81, 46.71], [-10.38, 4.8, 45.88], [-0.56, 5.53, 45.88], [-0.56, 1.33, 44.68], [-10.37, 2.83, 44.68], [-10.37, 5.93, 44.68], [-0.56, 4.4, 44.68], [-11.58, 0.86, 44.68], [-12.43, 3.3, 44.68], [-2.62, 0.85, 44.68], [-1.78, 3.31, 44.68], [-0.54, 5.49, 43.47], [-10.39, 4.84, 43.47], [-0.59, 1.75, 42.64], [-10.34, 2.41, 42.64], [-10.36, 4.39, 41.43], [-0.57, 5.94, 41.43], [-0.56, 2.86, 41.43], [-10.37, 1.31, 41.43], [-1.76, 3.96, 41.43], [-2.63, 0.2, 41.43], [-12.42, 3.94, 41.43], [-11.59, 0.22, 41.43], [-3.81, 2.41, 40.22], [-0.58, 1.75, 40.22], [-10.4, 4.84, 39.39], [-0.54, 5.49, 39.39], [-0.56, 1.3, 38.18], [-10.38, 2.85, 38.18], [-10.37, 5.94, 38.18], [-0.57, 4.39, 38.18], [-11.57, 0.88, 38.18], [-12.44, 3.29, 38.18], [-2.61, 0.86, 38.18], [-1.78, 3.3, 38.18], [-0.54, 5.49, 36.98], [-10.39, 4.84, 36.98], [-0.59, 1.75, 36.14], [-10.34, 2.41, 36.14], [-10.37, 4.37, 34.97], [-0.55, 5.93, 34.97], [-0.57, 2.87, 34.96], [-10.37, 1.3, 34.95], [-1.78, 3.97, 34.93], [-2.62, 0.21, 34.91], [-12.44, 3.95, 34.94], [-11.58, 0.21, 34.94], [-3.83, 2.44, 33.75], [-0.56, 1.78, 33.74], [-10.43, 4.77, 32.88], [-0.55, 5.52, 32.88], [-0.57, 1.33, 31.76], [-3.83, 2.85, 31.75], [-3.85, 5.98, 31.72], [-0.54, 4.42, 31.67], [-11.6, 0.85, 31.83], [-12.45, 3.27, 31.62], [-2.62, 0.88, 31.88], [-1.78, 3.37, 31.74], [-0.45, 5.54, 30.47], [-3.96, 5.12, 30.36], [-7.1, 1.6, 49.09], [-10.37, 2.55, 49.08], [-10.37, 4.27, 47.88], [-7.1, 6.05, 47.88], [-7.1, 2.83, 48.05], [-10.37, 1.33, 48.05], [-8.28, 4.0, 48.06], [-9.19, 0.17, 48.05], [-5.91, 3.99, 48.05], [-5.02, 0.17, 48.05], [-10.37, 2.35, 46.71], [-7.1, 1.81, 46.71], [-3.84, 4.8, 45.88], [-7.1, 5.53, 45.88], [-7.1, 1.33, 44.68], [-3.83, 2.83, 44.68], [-3.84, 5.93, 44.68], [-7.1, 4.4, 44.68], [-5.04, 0.86, 44.68], [-5.89, 3.3, 44.68], [-9.16, 0.85, 44.68], [-8.31, 3.31, 44.68], [-7.08, 5.49, 43.47], [-3.85, 4.84, 43.47], [-7.13, 1.75, 42.64], [-3.81, 2.41, 42.64], [-3.82, 4.39, 41.43], [-7.11, 5.94, 41.43], [-7.1, 2.86, 41.43], [-3.83, 1.31, 41.43], [-8.3, 3.96, 41.43], [-9.17, 0.2, 41.43], [-5.88, 3.94, 41.43], [-5.05, 0.22, 41.43], [-10.35, 2.41, 40.22], [-7.12, 1.75, 40.22], [-3.86, 4.84, 39.39], [-7.08, 5.49, 39.39], [-7.09, 1.3, 38.18], [-3.84, 2.85, 38.18], [-3.83, 5.94, 38.18], [-7.1, 4.39, 38.18], [-5.03, 0.88, 38.18], [-5.9, 3.29, 38.18], [-9.15, 0.86, 38.18], [-8.32, 3.3, 38.18], [-7.08, 5.49, 36.98], [-3.85, 4.84, 36.98], [-7.13, 1.75, 36.14], [-3.81, 2.41, 36.14], [-3.83, 4.4, 34.96], [-7.1, 5.93, 34.95], [-7.1, 2.86, 34.95], [-3.82, 1.31, 34.95], [-8.3, 3.96, 34.9], [-9.16, 0.2, 34.9], [-5.89, 3.95, 34.94], [-5.03, 0.22, 34.91], [-10.4, 2.41, 33.75], [-7.07, 1.76, 33.74], [-3.86, 4.79, 32.83], [-7.05, 5.49, 32.85], [-7.12, 1.29, 31.72], [-10.38, 2.83, 31.72], [-10.38, 5.93, 31.74], [-7.15, 4.36, 31.66], [-5.02, 0.96, 31.77], [-5.87, 3.33, 31.61], [-9.18, 0.89, 31.82], [-8.3, 3.19, 31.72], [-7.45, 5.4, 30.46], [-10.13, 4.95, 30.46]], "relaxed_positions_A": [[-8.73, 0.49, 7.72], [-6.54, 1.73, 6.91], [-6.54, 3.06, 9.24], [-8.72, 4.61, 9.38], [-8.72, 0.02, 11.54], [-6.54, 1.57, 11.5], [-6.54, 3.08, 13.7], [-8.72, 4.62, 13.7], [-8.72, 0.0, 15.88], [-6.54, 1.54, 15.88], [-6.54, 3.08, 18.06], [-8.72, 4.62, 18.06], [-8.72, 0.0, 20.24], [-6.54, 1.54, 20.24], [-6.54, 3.08, 22.42], [-8.72, 4.62, 22.42], [-8.74, 6.15, 24.64], [-6.58, 1.54, 24.57], [-6.59, 3.06, 26.75], [-8.76, 4.58, 26.84], [-8.8, 5.78, 29.22], [-6.64, 1.42, 28.78], [-4.37, 0.49, 7.72], [-2.18, 1.73, 6.91], [-2.18, 3.06, 9.24], [-4.36, 4.61, 9.38], [-4.36, 0.02, 11.54], [-2.18, 1.57, 11.5], [-2.18, 3.08, 13.7], [-4.36, 4.62, 13.7], [-4.36, 0.0, 15.88], [-2.18, 1.54, 15.88], [-2.18, 3.08, 18.06], [-4.36, 4.62, 18.06], [-4.36, 0.0, 20.24], [-2.18, 1.54, 20.24], [-2.18, 3.08, 22.42], [-4.36, 4.62, 22.42], [-4.39, 0.03, 24.57], [-2.18, 1.53, 24.58], [-2.21, 3.11, 26.7], [-4.4, 4.58, 26.67], [-4.36, 6.06, 28.83], [-2.4, 1.75, 28.96], [-0.01, 0.49, 7.72], [-10.9, 1.73, 6.91], [-10.9, 3.06, 9.24], [-13.08, 4.61, 9.38], [-0.0, 0.02, 11.54], [-10.9, 1.57, 11.5], [-10.9, 3.08, 13.7], [-13.08, 4.62, 13.7], [0.0, 0.0, 15.88], [-10.9, 1.54, 15.88], [-10.9, 3.08, 18.06], [0.0, 4.62, 18.06], [-13.08, 0.0, 20.24], [-10.9, 1.54, 20.24], [-10.9, 3.08, 22.42], [-13.08, 4.62, 22.42], [-13.09, 6.16, 24.59], [-10.92, 1.53, 24.58], [-10.91, 3.06, 26.76], [-13.1, 4.64, 26.79], [-0.12, 0.16, 28.85], [-10.86, 1.57, 28.92], [-0.51, 1.6, 49.08], [-3.78, 2.55, 49.08], [-3.78, 4.27, 47.87], [-0.51, 6.05, 47.87], [-0.51, 2.83, 48.04], [-3.78, 1.33, 48.04], [-1.7, 3.99, 48.05], [-2.6, 0.16, 48.04], [-12.4, 3.99, 48.05], [-11.51, 0.17, 48.05], [-3.78, 2.35, 46.7], [-0.51, 1.81, 46.7], [-10.33, 4.8, 45.87], [-0.51, 5.53, 45.87], [-0.51, 1.33, 44.68], [-10.32, 2.83, 44.68], [-10.33, 5.93, 44.67], [-0.51, 4.4, 44.67], [-11.53, 0.86, 44.67], [-12.38, 3.3, 44.67], [-2.57, 0.85, 44.67], [-1.73, 3.31, 44.67], [-0.49, 5.49, 43.46], [-10.34, 4.83, 43.46], [-0.54, 1.75, 42.63], [-10.3, 2.4, 42.63], [-10.32, 4.39, 41.42], [-0.52, 5.94, 41.42], [-0.51, 2.85, 41.42], [-10.32, 1.3, 41.42], [-1.71, 3.96, 41.42], [-2.59, 0.2, 41.42], [-12.37, 3.94, 41.42], [-11.54, 0.22, 41.42], [-3.76, 2.41, 40.22], [-0.53, 1.75, 40.22], [-10.35, 4.84, 39.38], [-0.49, 5.49, 39.38], [-0.51, 1.3, 38.18], [-10.33, 2.85, 38.18], [-10.32, 5.94, 38.18], [-0.52, 4.39, 38.18], [-11.52, 0.87, 38.18], [-12.39, 3.29, 38.18], [-2.56, 0.86, 38.18], [-1.74, 3.3, 38.18], [-0.49, 5.49, 36.97], [-10.34, 4.83, 36.97], [-0.54, 1.75, 36.14], [-10.3, 2.4, 36.14], [-10.32, 4.37, 34.93], [-0.51, 5.93, 34.93], [-0.52, 2.87, 34.95], [-10.32, 1.3, 34.92], [-1.73, 3.96, 34.94], [-2.57, 0.21, 34.92], [-12.38, 3.95, 34.94], [-11.54, 0.21, 34.94], [-3.77, 2.45, 33.74], [-0.52, 1.77, 33.74], [-10.37, 4.78, 32.88], [-0.5, 5.5, 32.89], [-0.52, 1.33, 31.74], [-3.79, 2.87, 31.71], [-3.8, 5.99, 31.73], [-0.5, 4.42, 31.66], [-11.56, 0.84, 31.85], [-12.4, 3.28, 31.62], [-2.55, 0.86, 31.9], [-1.74, 3.37, 31.73], [-0.44, 5.55, 30.47], [-3.94, 5.11, 30.37], [-7.05, 1.6, 49.08], [-10.32, 2.55, 49.08], [-10.32, 4.27, 47.87], [-7.05, 6.05, 47.87], [-7.05, 2.83, 48.04], [-10.32, 1.33, 48.04], [-8.24, 3.99, 48.05], [-9.14, 0.16, 48.04], [-5.87, 3.99, 48.05], [-4.97, 0.17, 48.05], [-10.32, 2.35, 46.7], [-7.05, 1.81, 46.7], [-3.79, 4.8, 45.87], [-7.05, 5.53, 45.87], [-7.05, 1.33, 44.68], [-3.78, 2.83, 44.68], [-3.79, 5.93, 44.67], [-7.05, 4.4, 44.67], [-4.99, 0.86, 44.67], [-5.84, 3.3, 44.67], [-9.11, 0.85, 44.67], [-8.27, 3.31, 44.67], [-7.03, 5.49, 43.46], [-3.8, 4.83, 43.46], [-7.08, 1.75, 42.63], [-3.76, 2.4, 42.63], [-3.78, 4.39, 41.42], [-7.06, 5.94, 41.42], [-7.05, 2.85, 41.42], [-3.79, 1.3, 41.42], [-8.25, 3.96, 41.42], [-9.12, 0.2, 41.42], [-5.83, 3.94, 41.42], [-5.01, 0.22, 41.42], [-10.3, 2.41, 40.22], [-7.07, 1.75, 40.22], [-3.81, 4.84, 39.38], [-7.03, 5.49, 39.38], [-7.05, 1.3, 38.18], [-3.79, 2.85, 38.18], [-3.78, 5.94, 38.18], [-7.06, 4.39, 38.18], [-4.98, 0.87, 38.18], [-5.86, 3.29, 38.18], [-9.1, 0.86, 38.18], [-8.28, 3.3, 38.18], [-7.03, 5.49, 36.97], [-3.8, 4.83, 36.97], [-7.08, 1.75, 36.14], [-3.76, 2.4, 36.14], [-3.78, 4.4, 34.93], [-7.05, 5.94, 34.92], [-7.05, 2.86, 34.93], [-3.77, 1.31, 34.93], [-8.26, 3.95, 34.91], [-9.11, 0.2, 34.9], [-5.83, 3.95, 34.94], [-4.99, 0.22, 34.91], [-10.35, 2.42, 33.73], [-7.02, 1.75, 33.73], [-3.8, 4.8, 32.84], [-7.01, 5.47, 32.86], [-7.07, 1.28, 31.68], [-10.32, 2.84, 31.67], [-10.32, 5.94, 31.72], [-7.1, 4.35, 31.66], [-4.97, 0.95, 31.79], [-5.82, 3.34, 31.64], [-9.14, 0.9, 31.79], [-8.25, 3.19, 31.72], [-7.4, 5.4, 30.46], [-10.07, 4.93, 30.45]], "largest_force_eV_per_A": 0.057}, "run_times": ["structure search with the learned potential PET-MAD and D3 (210 atoms): 520 s on 16 vCPUs (Intel Xeon).", "r²SCAN+rVV10 potentials and edges of a bulk crystal in our DFT code, 2 runs (2 to 12 atoms): 7 to 8 s each on 16 vCPUs (AMD EPYC).", "HSE06 band edges of a bulk crystal in our DFT code, 2 runs (2 to 12 atoms): 15 to 29 s each on 16 vCPUs (AMD EPYC, Intel Xeon).", "r²SCAN+rVV10 relaxation of a slab in our DFT code, 3 runs (66 to 210 atoms): 95 to 2,395 s each on 16 vCPUs (AMD EPYC).", "r²SCAN+rVV10 single point of a slab in our DFT code, 3 runs (66 to 210 atoms): 29 to 267 s each on 16 vCPUs (AMD EPYC)."]}